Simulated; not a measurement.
{"formula": "Y3Rh7Pt2", "space_group": "R-3m", "property": "plasma frequency and Fermi velocity", "method": {"name": "r²SCAN", "program": "The DFT code and BoltzTraP2 26.3.1", "known_error": "In our tests on 28 metals, its plasma frequencies missed the measured ones by 13% in the median and were mostly too high, most of all in the magnets Fe and FeSn, at 1.7 and 2.6 times the measured."}, "notes": ["BoltzTraP2 interpolated the bands from 728 irreducible k-points. The sums over the Fermi surface are at 300 K, without spin–orbit coupling. The plasma frequency is Drude's, unscreened. All electrons are taken to have one mean free path λ, which isn't calculated. Correlations that make electrons heavier are left out."], "structure": {"cell": {"a": 5.241, "c": 26.245}, "sites": [["Y", "3a", 0, 0, 0], ["Y", "6c", 0, 0, 0.1391], ["Rh", "3b", 0, 0, 0.5], ["Rh", "18h", 0.1658, 0.8342, 0.2495], ["Pt", "6c", 0, 0, 0.3332]], "relaxed_in": "r²SCAN", "starting_structure": "a guess, made by putting other elements into a known structure and scaling its cell"}, "values": {"plasma_frequency_eV": 3.48, "rms_fermi_velocity_1e5_m_per_s": 3.45, "resistivity_times_mean_free_path_1e-16_ohm_m2": 15.0, "lowest_plasma_frequency_eV": 3.31, "highest_plasma_frequency_eV": 3.56, "resistivity_times_mean_free_path_along_best_axis_1e-16_ohm_m2": 14.9, "resistivity_times_mean_free_path_along_worst_axis_1e-16_ohm_m2": 15.2}, "ground_state": {"method": "r²SCAN", "program": "dft", "energy_above_hull_meV_per_atom": 18, "magnetic_order": "none"}, "notes_on_the_results": {"notes": ["The plasma frequency is 3.56 eV in the ab plane and 3.31 along c, with a root mean square of 3.48. On their own k-mesh, these sums have 0.67 states per eV and atom at the Fermi level.", "The resistivity times λ is 14.9 × 10⁻¹⁶ Ω m² in the ab plane and 15.2 along c, with a harmonic mean of 15.0."]}, "run_times": {"this_property": ["r²SCAN single point with band energies (12 atoms, 256 k-points, bands at 48 k-points): 35 s on 4 vCPUs (Intel Xeon).", "r²SCAN single point with band energies, 6 runs (12 atoms, 256 k-points): from 9 s (bands at 132 k-points) to 38 s (bands at 320 k-points) on 16 vCPUs, summing to 1.8 min.", "BoltzTraP2, band interpolation and Boltzmann transport, 4 runs (12 atoms, 9 bands): from 3 s (48 irreducible k-points) to 5 s (728 irreducible k-points) on 4 vCPUs (AMD EPYC), summing to 14 s.", "Together these used 32 vCPU-minutes."]}}